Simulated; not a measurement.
{"formula": "ScSiTe3", "space_group": "P-31m", "property": "band gap", "method": {"name": "HSE06, without phonons or spin–orbit coupling, but for the values that name the coupling", "program": "dft", "known_error": "In our tests on 150 semiconductors to which it gave 1 to 4 eV, HSE06 missed the measured gap by 0.3 eV on average, and was up to about 1 eV too narrow in ionic ones."}, "notes": ["HSE06's band edges were sought on its k-mesh, at points where the ground state's bands lie at or near their edges, and where its own levels pointed to a narrower gap. So a place that symmetry doesn't fix is usually taken from those bands, and is only rough.", "The change that spin–orbit coupling makes to the gap is from HSE06 made self-consistent with it.", "In our tests on 16 gaps under 4 eV, HSE06 with the coupling was 0.2 eV narrower than measured on average, and it can be 1 eV narrower in an ionic crystal.", "Coordinates of k are in the reciprocal axes of the conventional cell."], "values": {"band_gap_eV": 1.24, "gap_type": "indirect", "valence_top_at": "Γ", "conduction_bottom_at": "near k = (0.67, −0.33, 0.1)", "least_direct_gap_eV": 1.67, "least_direct_gap_at": "near k = (0.67, −0.33, 0.3)", "band_gap_with_spin_orbit_eV": 0.97, "least_direct_gap_with_spin_orbit_eV": 1.52}, "structure": {"cell": {"a": 7.023, "c": 7.161}, "sites": [["Sc", "2c", "1/3", "2/3", 0], ["Si", "2e", 0, 0, 0.1596], ["Te", "6k", 0.3433, 0, 0.2591]], "relaxed_in": "r²SCAN+rVV10", "starting_structure": "a guess, made by putting other elements into another crystal's structure, and relaxing or resizing it with learned potentials"}, "ground_state": {"method": "r²SCAN+rVV10", "program": "dft", "energy_above_hull_meV_per_atom": 0, "band_gap_eV": 0.82, "band_gap_with_spin_orbit_eV": 0.58, "magnetic_order": "none"}, "run_times": {"this_property": ["HSE06 single point with band energies, 2 runs (10 atoms): 45 s (3×3×3 k-mesh, bands at 2 k-points) and 58 s (4×4×4 k-mesh, bands at 4 k-points) on 16 vCPUs.", "HSE06+SOC single point with band energies (10 atoms, 3×3×3 k-mesh, bands at 2 k-points): 2.2 min on 32 vCPUs (Intel Xeon).", "Together these used 97 vCPU-minutes."]}}